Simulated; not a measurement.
{"series": "Wet etching by HO₂⁻, as an oxidant, with 3 further water molecules: SiH₂(OH) bound to a substituted Si", "what_changes": "the group that leaves", "about": "These values are gathered from the members' own records, and the series may have further members that aren't given here. A pair of members is compared in the methods that have both. The methods disagree on it if two put it in opposite orders, each by more than any stated margin, and it's otherwise too close to tell if one is within that margin. Signs are counted likewise. A percentage is null where the mean size is within the margin. Agreement between methods doesn't show that they're right.", "quantities": [{"quantity": "the free-energy barrier at 25 °C, in kJ/mol, as the largest rise from the separate reactants, their complex or an intermediate", "methods_and_checks": ["Each cluster is a free molecule, whose name gives the bond that breaks after a dash, or as atoms 1 and 2 of its SMILES, and one step's rate isn't a film's etch rate. The functionals' values are def2-TZVPD single points by PySCF 2.15.1, in SMD water unless another continuum is named, on B3LYP-D4's structures, which a learned potential proposed, and with B3LYP-D4's vibrations. Any CCSD(T) is Psi4 1.11's DLPNO, with MP2's correction to the basis limit and ωB97M-V's solvation. The separate reactants are the cluster alone, and the etchant with its waters, each at 1 mol/L but for water, which is pure. Every method's barrier is along the path whose top is the lowest found by ωB97M-V, though it may start from a minimum beside that path, and every method's highest free energy is on that same path, which needn't be the lowest by the other methods. These calculations missed their check against measurements. ωB97M-V's barriers are 13 kJ/mol (17%) off on average for molecules in water, and order 49 of 53 clearly different pairs rightly, but its differences are about as far off as the measured ones are large. Against films' etch rates it's 27 kJ/mol (30%) off for Si, Ge and their compounds, and 44 (54%) too low for metals' oxides. It orders only 24 of 35 clear pairs of films rightly, and wrongly makes nitride faster than silica in dilute HF, and Ge slower than Si in H₂O₂.", "In our oxidations by peroxides, ωB97M-V is on average 14 kJ/mol (about 12% of the barrier) above CCSD(T) at 100 highest saddles whose O–O is over 1.7 Å, by up to 49, but on average level with it at 292 shorter ones. So a barrier with a long O–O is probably too high, and its choice between two mechanisms with unlike O–O lengths is unreliable.", "The products' complex is the lowest oxidised form that was found, which may lie further steps beyond the last saddle."], "members": [{"member": "SiH₂(OH)–SiH₃", "note": "Oxidation in several steps.", "ωB97M-V": 31.4, "PBE0-D3(BJ)": 33.9, "r²SCAN-D4": 30.0, "LC-ωPBE-D3(BJ)": 57.1, "CCSD(T)": 33.8, "ωB97M-V in C-PCM": 24.5}, {"member": "SiH₂(OH)–SiH₂OH", "note": "Oxidation in several steps.", "ωB97M-V": 32.3, "PBE0-D3(BJ)": 34.3, "r²SCAN-D4": 30.7, "LC-ωPBE-D3(BJ)": 58.0, "CCSD(T)": 27.3, "ωB97M-V in C-PCM": 32.3}, {"member": "SiH₂(OH)–Si(OH)₃", "note": "Oxidation in several steps.", "ωB97M-V": 32.9, "PBE0-D3(BJ)": 36.0, "LC-ωPBE-D3(BJ)": 53.9, "CCSD(T)": 31.3}, {"member": "SiH₂(OH)–SiH₂F", "note": "Oxidation in several steps.", "ωB97M-V": 27.8, "PBE0-D3(BJ)": 21.3, "r²SCAN-D4": 9.4, "LC-ωPBE-D3(BJ)": 44.3, "CCSD(T)": 29.5, "ωB97M-V in C-PCM": 27.0}, {"member": "SiH₂(OH)–SiF₃", "note": "Oxidation in several steps. Its record lists a doubt.", "PBE0-D3(BJ)": 52.0, "r²SCAN-D4": 44.1, "LC-ωPBE-D3(BJ)": 63.9, "CCSD(T)": 67.4, "ωB97M-V in C-PCM": 68.1}, {"member": "SiH₂(OH)–SiH₂CH₃", "note": "Oxidation in several steps.", "ωB97M-V": 41.4, "PBE0-D3(BJ)": 38.9, "r²SCAN-D4": 34.8, "LC-ωPBE-D3(BJ)": 67.3, "CCSD(T)": 38.3, "ωB97M-V in C-PCM": 33.3}, {"member": "SiH₂(OH)–SiH₂BH₃⁻", "note": "Oxidation in several steps. Its record lists a doubt.", "ωB97M-V": 67.3, "PBE0-D3(BJ)": 56.3, "r²SCAN-D4": 42.4, "LC-ωPBE-D3(BJ)": 93.7, "CCSD(T)": 55.6, "ωB97M-V in C-PCM": 62.6}, {"member": "SiH₂(OH)–SiH₂PH₂", "note": "Oxidation in several steps.", "ωB97M-V": 33.2, "PBE0-D3(BJ)": 40.6, "r²SCAN-D4": 37.0, "LC-ωPBE-D3(BJ)": 50.9, "CCSD(T)": 36.9, "ωB97M-V in C-PCM": 27.9}]}, {"quantity": "the path's highest free energy above the separate reactants at 25 °C, in kJ/mol", "methods_and_checks": ["Each cluster is a free molecule, whose name gives the bond that breaks after a dash, or as atoms 1 and 2 of its SMILES, and one step's rate isn't a film's etch rate. The functionals' values are def2-TZVPD single points by PySCF 2.15.1, in SMD water unless another continuum is named, on B3LYP-D4's structures, which a learned potential proposed, and with B3LYP-D4's vibrations. Any CCSD(T) is Psi4 1.11's DLPNO, with MP2's correction to the basis limit and ωB97M-V's solvation. The separate reactants are the cluster alone, and the etchant with its waters, each at 1 mol/L but for water, which is pure. Every method's barrier is along the path whose top is the lowest found by ωB97M-V, though it may start from a minimum beside that path, and every method's highest free energy is on that same path, which needn't be the lowest by the other methods. These calculations missed their check against measurements. ωB97M-V's barriers are 13 kJ/mol (17%) off on average for molecules in water, and order 49 of 53 clearly different pairs rightly, but its differences are about as far off as the measured ones are large. Against films' etch rates it's 27 kJ/mol (30%) off for Si, Ge and their compounds, and 44 (54%) too low for metals' oxides. It orders only 24 of 35 clear pairs of films rightly, and wrongly makes nitride faster than silica in dilute HF, and Ge slower than Si in H₂O₂.", "In our oxidations by peroxides, ωB97M-V is on average 14 kJ/mol (about 12% of the barrier) above CCSD(T) at 100 highest saddles whose O–O is over 1.7 Å, by up to 49, but on average level with it at 292 shorter ones. So a barrier with a long O–O is probably too high, and its choice between two mechanisms with unlike O–O lengths is unreliable.", "The products' complex is the lowest oxidised form that was found, which may lie further steps beyond the last saddle."], "members": [{"member": "SiH₂(OH)–SiH₃", "ωB97M-V": 31.4, "PBE0-D3(BJ)": 32.0, "r²SCAN-D4": 25.8, "LC-ωPBE-D3(BJ)": 57.1, "CCSD(T)": 33.8, "ωB97M-V in C-PCM": 22.6}, {"member": "SiH₂(OH)–SiH₂OH", "ωB97M-V": 29.9, "PBE0-D3(BJ)": 23.1, "r²SCAN-D4": 16.9, "LC-ωPBE-D3(BJ)": 57.6, "CCSD(T)": 25.5, "ωB97M-V in C-PCM": 20.8}, {"member": "SiH₂(OH)–Si(OH)₃", "ωB97M-V": 27.2, "PBE0-D3(BJ)": 24.3, "r²SCAN-D4": 5.1, "LC-ωPBE-D3(BJ)": 51.9, "CCSD(T)": 27.0}, {"member": "SiH₂(OH)–SiH₂F", "ωB97M-V": 16.4, "PBE0-D3(BJ)": 5.7, "r²SCAN-D4": -3.6, "LC-ωPBE-D3(BJ)": 25.5, "CCSD(T)": 27.6, "ωB97M-V in C-PCM": 9.1}, {"member": "SiH₂(OH)–SiF₃", "ωB97M-V": 9.6, "PBE0-D3(BJ)": 0.6, "r²SCAN-D4": -11.3, "LC-ωPBE-D3(BJ)": 12.2, "CCSD(T)": 20.4, "ωB97M-V in C-PCM": 7.7}, {"member": "SiH₂(OH)–SiH₂CH₃", "ωB97M-V": 41.4, "PBE0-D3(BJ)": 38.9, "LC-ωPBE-D3(BJ)": 67.3, "CCSD(T)": 38.3, "ωB97M-V in C-PCM": 33.3}, {"member": "SiH₂(OH)–SiH₂BH₃⁻", "ωB97M-V": 67.3, "PBE0-D3(BJ)": 56.3, "r²SCAN-D4": 42.4, "LC-ωPBE-D3(BJ)": 93.7, "CCSD(T)": 55.6, "ωB97M-V in C-PCM": 62.6}, {"member": "SiH₂(OH)–SiH₂PH₂", "ωB97M-V": 33.2, "PBE0-D3(BJ)": 36.0, "r²SCAN-D4": 30.1, "LC-ωPBE-D3(BJ)": 50.9, "CCSD(T)": 36.7, "ωB97M-V in C-PCM": 24.0}]}]}